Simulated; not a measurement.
{"film": "amorphous In–Zn oxide (In:Zn = 1:2)", "defect": "one added O", "series": "Added O atoms in amorphous In–Zn oxide (In:Zn = 1:2), from site to site", "method": "Plane-wave PAW DFT in our DFT code, at the one k-point (¼, ¼, ¼) and at the film's own fixed lattice. r²SCAN found the structures, with the middle of a smooth cutoff at 330 eV in the searches and then at 540 eV. HSE06, DD-PBE0 and HISS are single points at those structures, at 510 eV. DD-PBE0 has 1/ε∞ = 0.249 of exact exchange, by the film's calculated ε∞, and HISS is a double range-separated hybrid. An even number of electrons was relaxed without spin, and then tested for a lower magnetic state in r²SCAN, but in the hybrids only at a peroxide's saddles with a narrow gap. \"HSE06, relaxed\" is no single point, but has each structure converged again in HSE06. At each charge DFT relaxed starting structures about the site. Where a first round of those gave a form of the wanted sort, with an even number of electrons, a learned potential proposed more. The lowest form of that sort was taken, which needn't be the lowest in the cell. Where hops were searched, it then settled, step by step, into any lower minimum that it reaches with its charge kept, either over less than 0.2 eV or, if that minimum is no hop away, by a way no higher than its lowest hop. The film wasn't annealed about it. At −2 the added O is an oxide ion like the rest, and is taken to be the one that is left over when all O are matched to the perfect film's sites by the least movement. At 0 two O are bonded, as a peroxide. The first starts lay within about 3.5 Å of the chosen O, and were followed wherever they relaxed to. The charge −1, which has one hole within 4.2 Å of the added O, was searched from their forms. A single hole counts as trapped if two atoms have at least 0.45 of its spin in r²SCAN, by Hirshfeld's moments. r²SCAN tends to spread a hole, and to distort the film too little about it. It may find none where a hybrid would, and the hybrids' single points may bind one too weakly. That, or a missed form, would make the correlation energy U too low. So a hole was also relaxed in HSE06 directly, with the metals pushed back from one O near the defect, and the spin set there. It began from r²SCAN's lowest minimum, or from the form with no hole, and r²SCAN's starts may include its result. In \"HSE06, relaxed\", levels and comparisons between sites take the lower of the two forms, unless that hole went over 4.2 Å away. Where it's over 0.1 eV the lower, those comparisons leave out the other methods' values that involve this charge, as a film's means always do. They leave out those values in every method where HSE06's hole didn't stay at the defect, and r²SCAN's lies over 0.2 eV above one that spread or went elsewhere. A hop moves the defect by over 1.5 Å, or changes which anions are bonded to each other. It keeps its charge all the way, and in r²SCAN has a barrier back of at least 0.15 eV. Ways on which the charge leaves for a band weren't aimed at, and don't count. An oxide ion often moves by pushing on the next, so any O within 3 Å of it may make that move. But where the spare's own place moves no more than 1.5 Å, it's called a rearrangement, and isn't ranked among the ion's hops. A peroxide's paths were searched without spin, so a lower one on which its two holes part would be missed. A hop's barrier is r²SCAN's highest saddle over the start, with no zero-point energy or correction for images. Where it has several, those within 0.1 eV of that one were tested too, and some lower ones, as where its prefactor is large. So was every saddle at which a peroxide's bond is over 1.6 Å long, or shared with a third O, as the hybrids raise those. Its rate adds the waiting time over any of them that lengthens the wait by a quarter or more in some method. An untested one may still be the slowest. A rate is along that one way, and counts no time in any minimum but the start. A hop's end may fall further. A single hop may be undone, so these aren't the activation energies of diffusion. Climbing-image nudged elastic bands (NEBs) ran towards the likeliest neighbouring minima. A saddle was sought at each hump, and any that converged was relaxed down both sides, until saddles, or NEBs with no hump, joined the two ends, or a few rounds had run. The lowest hops found are given, with each sort of end in turn. Rates are from harmonic transition-state theory with quantum modes and no thermal expansion, times Skodje and Truhlar's tunnelling factor for a parabolic barrier. A prefactor is one saddle's rate divided by exp(−barrier/kT), so it includes the zero-point energy, which the barrier leaves out. Every method's rate has r²SCAN's prefactor, in which any other mode within 15 cm⁻¹ of zero counts as 15. The modes are the whole cell's, at the lower cutoff. Structures and charges are r²SCAN's. A way that was still unjoined after a few rounds of NEBs was dropped, unless those put it under every joined hop, in which case more were run. In, Ga and Zn count as bonded to O, F or N within 2.65, 2.35 and 2.5 Å, and to Cl within 0.35 more. Two anions are bonded within 2.1 Å, or 2.3 with Cl. A metal's count of O leaves out an added O₂. Its bond to O is broken or made if it passes that length by 0.15 Å on both sides.", "film's_making": "The film is modelled by 7 cubic, periodic and stoichiometric cells of 156 atoms, with no surface and no hydrogen of their own. A learned potential cooled each from a melt, at 10 K/ps from 1,900 to 700 K, at no pressure. 1 more of this film's cells was dropped for beginning to crystallise. r²SCAN relaxed the cells to zero pressure, though a cube keeps a shear stress of about 1 GPa, and aged them: it put a vacancy (neutral, and +2) or a proton at each O, or a hydride beside each metal atom, relaxed, undid that and relaxed again, and kept any form that was over 0.04 eV lower with no O–O or metal–metal bond. A wider search can still find lower ones. A sputtered or ALD film isn't made so, and its structure may differ.", "known_errors": "At 14 sites of seven such defects in two compositions, r²SCAN's search was repeated with about twice the starts and paths. Two, of F and Cl in an O's place, found lower starts and hadn't ended. Of the others' 14 lowest barriers, eight stayed within 0.05 eV, and six fell, by 3 to 23%, so a lower hop is often missed. Converged again in cells four times as large, in r²SCAN at the lower cutoff, 13 barriers moved by 0.06 eV (root mean square; 4% of their mean), and one of them by about 20%. Another, which moves 26 atoms, didn't converge there. At the same structures, 94 r²SCAN barriers, none of them O₂'s, differed in VASP by 0.05 eV (root mean square; 4% of their mean), and the oxide ion's by 9%. Against the RPA at the same structures, 131 barriers of F, Cl, N₂ and the oxide ion differed by 8% in r²SCAN, 4% in HSE06, 5% in DD-PBE0 and 14% in HISS (root mean squares, over their mean of 1.3 eV). But 31 of a peroxide were on average 5% under the RPA's in r²SCAN, and 28% over it in HSE06, 33% in DD-PBE0 and 55% in HISS. These defects' prefactors weren't tested, and nor was the harmonic approximation.", "lab_check": "We know of no measured barrier or rate that is surely this defect's, so these values are unchecked.", "cell": {"atoms": "In24 Zn48 O84", "side_Å": 12.46, "film's_density_g/cm³": 6.17}, "site": "cell 1, site 154, an O that was chosen at random, apart from its cell's others", "charges": [{"charge": "−2", "start": {"it_is": "an oxide ion", "its_anions": [{"atom": "O", "its_metals_(and_how_many_O_each_has)": "Zn at 2.01 Å (4 O), Zn at 2.02 Å (5 O), In at 2.16 Å (5 O), In at 2.21 Å (6 O)", "Bader_charge_e": -1.3}]}, "other_charges'_lowest_forms,_with_electrons_at_the_conduction_edge": {"0": {"away_Å": 5.5, "over_this_start,_with_that_move_but_no_barrier_eV": {"r²SCAN": 0.86, "HSE06": 1.12, "DD-PBE0": 1.73, "HISS": 1.92, "HSE06, relaxed": 1.23}}, "−1": {"away_Å": 1.0, "over_this_start,_with_that_move_but_no_barrier_eV": {"r²SCAN": 0.6, "HSE06": 0.93, "DD-PBE0": 1.23, "HISS": 1.49, "HSE06, relaxed": 1.0}}}, "search": "64 relaxations at neighbouring places, 42 NEBs and 46 saddles, some of which may be the same", "hops": [{"hop": "the spare oxide ion moves on", "the_spare's_place_moves,_whichever_O_takes_it,_by_Å": 3.57, "saddles_on_the_way": 3, "film's_change": {"furthest_move": "O by 2.09 Å", "move_over_0.5_Å": "10 O and 8 Zn", "bonds_broken": "2 In–O and 12 Zn–O", "bonds_made": "2 In–O and 13 Zn–O"}, "saddle": {"its_unstable_mode_moves_most": "O", "moving_O's_metals": "Zn at 1.89 Å (4 O), Zn at 1.98 Å (4 O), In at 2.11 Å (5 O)", "atoms_within_3.5_Å_of_the_moving_O_xyz": "O 0.00 0.00 0.00; Zn 0.27 1.56 1.03; Zn 0.21 0.33 -1.94; In -0.19 -2.08 -0.32; O 1.14 -2.04 1.30; O 0.94 -1.48 -2.03; O -1.32 2.40 0.07; O 2.24 1.69 0.49; In 2.71 -0.42 0.81; Zn -2.60 1.15 -0.70; O -1.77 0.30 -2.35; Zn -0.15 -1.58 2.69; O -1.32 0.03 2.96; O 0.82 2.17 -2.26; O -2.31 -2.15 -0.78", "imaginary_wavenumber_cm⁻¹": 110}, "end": {"it_is": "an oxide ion", "its_anions": [{"atom": "O", "its_metals_(and_how_many_O_each_has)": "Zn at 1.92 Å (4 O), Zn at 1.93 Å (4 O), In at 2.05 Å (5 O), In at 2.51 Å (6 O)", "Bader_charge_e": -1.27}]}, "end_over_the_start_eV": {"r²SCAN": 0.3, "HSE06": 0.3, "DD-PBE0": 0.3, "HISS": 0.26, "HSE06, relaxed": 0.32}, "barrier_eV": {"r²SCAN": 0.48, "HSE06": 0.48, "DD-PBE0": 0.49, "HISS": 0.42, "HSE06, relaxed": 0.52}, "barrier's_range_across_methods": {"eV": 0.09, "percent_of_their_mean": 19}, "zero-point_change_eV": 0.03, "rates": {"100 °C": {"prefactor_THz": 2.7, "log10_of_the_rate_per_second": {"r²SCAN": 6.0, "HSE06": 5.9, "DD-PBE0": 5.9, "HISS": 6.7, "HSE06, relaxed": 5.5}, "range_in_decades": 1.2}, "250 °C": {"prefactor_THz": 3.3, "log10_of_the_rate_per_second": {"r²SCAN": 7.9, "HSE06": 7.9, "DD-PBE0": 7.8, "HISS": 8.4, "HSE06, relaxed": 7.6}, "range_in_decades": 0.9}, "400 °C": {"prefactor_THz": 3.6, "log10_of_the_rate_per_second": {"r²SCAN": 9.0, "HSE06": 9.0, "DD-PBE0": 8.9, "HISS": 9.4, "HSE06, relaxed": 8.7}, "range_in_decades": 0.7}}, "notes": ["Much of the cell rearranges on the way, so its barrier and prefactor may depend strongly on the cell's size."]}, {"hop": "the spare oxide ion moves on", "the_spare's_place_moves,_whichever_O_takes_it,_by_Å": 2.86, "saddles_on_the_way": 7, "film's_change": {"furthest_move": "O by 2.86 Å", "move_over_0.5_Å": "11 O, 5 Zn and 2 In", "bonds_broken": "3 In–O and 12 Zn–O", "bonds_made": "3 In–O and 11 Zn–O"}, "saddle": {"its_unstable_mode_moves_most": "O", "moving_O's_metals": "Zn at 1.92 Å (5 O), Zn at 1.92 Å (4 O), Zn at 2.03 Å (5 O), Zn at 2.24 Å (5 O)", "atoms_within_3.5_Å_of_the_moving_O_xyz": "O 0.00 0.00 0.00; Zn 0.38 -1.83 0.44; Zn 0.89 1.70 -0.11; Zn -1.82 0.88 0.17; Zn 0.49 0.54 2.11; O 2.07 -0.65 1.32; O -0.68 2.17 1.20; Zn -0.16 0.59 -2.55; O -2.02 0.48 -1.79; O -1.57 -2.39 -0.11; O 1.34 1.73 -2.03; O -0.11 -1.47 -2.69; O -2.69 -0.26 1.55; In -2.17 -1.57 -1.91", "imaginary_wavenumber_cm⁻¹": 83}, "end": {"it_is": "an oxide ion", "its_anions": [{"atom": "O", "its_metals_(and_how_many_O_each_has)": "Zn at 1.91 Å (5 O), Zn at 1.95 Å (4 O), In at 2.15 Å (5 O), Zn at 2.35 Å (5 O)", "Bader_charge_e": -1.26}]}, "end_over_the_start_eV": {"r²SCAN": 0.26, "HSE06": 0.34, "DD-PBE0": 0.34, "HISS": 0.34, "HSE06, relaxed": 0.38}, "barrier_eV": {"r²SCAN": 0.65, "HSE06": 0.8, "DD-PBE0": 0.8, "HISS": 0.98, "HSE06, relaxed": 0.84}, "barrier's_range_across_methods": {"eV": 0.33, "percent_of_their_mean": 40}, "zero-point_change_eV": -0.05, "other_saddles_that_slow_it": [{"over_r²SCAN's_highest_eV": {"r²SCAN": -0.01, "HSE06": -0.01, "DD-PBE0": -0.01, "HISS": -0.03}, "imaginary_wavenumber_cm⁻¹": 68, "zero-point_change_eV": -0.04, "prefactor_THz": {"100 °C": 16.0, "250 °C": 14.0, "400 °C": 13.0}}, {"over_r²SCAN's_highest_eV": {"r²SCAN": -0.1, "HSE06": -0.21, "DD-PBE0": -0.2, "HISS": -0.33}, "imaginary_wavenumber_cm⁻¹": 74, "zero-point_change_eV": 0.0, "prefactor_THz": {"100 °C": 2.7, "250 °C": 2.7, "400 °C": 2.7}}, {"over_r²SCAN's_highest_eV": {"r²SCAN": -0.12, "HSE06": -0.18, "DD-PBE0": -0.18, "HISS": -0.25}, "imaginary_wavenumber_cm⁻¹": 60, "zero-point_change_eV": -0.03, "prefactor_THz": {"100 °C": 17.0, "250 °C": 16.0, "400 °C": 15.0}}, {"over_r²SCAN's_highest_eV": {"r²SCAN": -0.17, "HSE06": -0.29, "DD-PBE0": -0.29, "HISS": -0.41}, "imaginary_wavenumber_cm⁻¹": 92, "zero-point_change_eV": 0.01, "prefactor_THz": {"100 °C": 1.2, "250 °C": 1.3, "400 °C": 1.3}}], "rates": {"100 °C": {"prefactor_THz": 63.0, "log10_of_the_rate_per_second": {"HSE06": 2.4, "DD-PBE0": 2.4, "HISS": 0.2, "HSE06, relaxed": 1.8}, "range_in_decades": 2.2}, "250 °C": {"prefactor_THz": 52.0, "log10_of_the_rate_per_second": {"HSE06": 5.4, "DD-PBE0": 5.3, "HISS": 3.8, "HSE06, relaxed": 5.0}, "range_in_decades": 1.6}, "400 °C": {"prefactor_THz": 48.0, "log10_of_the_rate_per_second": {"HSE06": 7.0, "DD-PBE0": 7.0, "HISS": 5.8, "HSE06, relaxed": 6.7}, "range_in_decades": 1.2}}, "notes": ["At the saddle, in r²SCAN, the highest filled level lies over the conduction edge or within 0.3 eV of it, so in a larger cell the band may take its electrons.", "At the end, in r²SCAN, the highest filled level lies over the conduction edge or within 0.3 eV of it, so in a larger cell the band may take its electrons.", "Its rates count the other saddles given too, while the barrier and the prefactor beside them are those of r²SCAN's highest alone. A height over it is from single points at both saddles, as the search left them, with spin tested only at a narrow gap. Relaxed HSE06 takes HSE06's.", "Much of the cell rearranges on the way, so its barrier and prefactor may depend strongly on the cell's size."]}], "barriers_of_the_other_hops_that_were_found,_in_r²SCAN_at_the_lower_cutoff_eV": [0.66, 0.72, 0.83, 0.98, 1.08, 1.62], "notes": ["While its hops were searched, it settled 0.31 eV under the first search's lowest form, in r²SCAN, and they start from there.", "r²SCAN's search also met a minimum 0.49 eV under the start, with the defect 3.7 Å away and 21 of the atoms moved by over 0.5 Å. That may be a gain of the film's own."]}, {"charge": "0", "start": {"it_is": "a peroxide ion", "bonds": ["O–O at 1.492 Å"], "its_anions": [{"atom": "O", "its_metals_(and_how_many_O_each_has)": "Zn at 1.97 Å (5 O), Zn at 2.08 Å (5 O)", "Bader_charge_e": -0.73}, {"atom": "O", "its_metals_(and_how_many_O_each_has)": "In at 2.13 Å (6 O), In at 2.23 Å (6 O), Zn at 2.42 Å (5 O)", "Bader_charge_e": -0.72}]}, "other_charges'_lowest_forms,_with_electrons_at_the_conduction_edge": {"−1": {"away_Å": 5.8, "over_this_start,_with_that_move_but_no_barrier_eV": {"r²SCAN": -0.26, "HSE06": -0.2, "DD-PBE0": -0.5, "HISS": -0.43, "HSE06, relaxed": -0.23}}, "−2": {"away_Å": 5.5, "over_this_start,_with_that_move_but_no_barrier_eV": {"r²SCAN": -0.86, "HSE06": -1.12, "DD-PBE0": -1.73, "HISS": -1.92, "HSE06, relaxed": -1.23}}}, "search": "36 relaxations at neighbouring places, 14 NEBs and 17 saddles, some of which may be the same", "hops": [{"hop": "the O–O bond passes to another pair of O", "saddles_on_the_way": 1, "film's_change": {"furthest_move": "O by 2.17 Å", "move_over_0.5_Å": "3 O and 1 Zn", "bonds_broken": "1 In–O and 2 Zn–O", "bonds_made": "1 Zn–O"}, "saddle": {"its_unstable_mode_moves_most": "O", "bonds": ["O–O at 1.861 Å", "O–O at 2.037 Å"], "its_anions": [{"atom": "O", "its_metals_(and_how_many_O_each_has)": "Zn at 1.89 Å (5 O), In at 2.30 Å (6 O), In at 2.58 Å (7 O)", "Bader_charge_e": -0.69}, {"atom": "O", "its_metals_(and_how_many_O_each_has)": "Zn at 1.94 Å (4 O), Zn at 1.98 Å (5 O), In at 2.22 Å (6 O), Zn at 2.48 Å (5 O)", "Bader_charge_e": -0.99}, {"atom": "O", "its_metals_(and_how_many_O_each_has)": "Zn at 1.92 Å (4 O), In at 2.13 Å (7 O), In at 2.20 Å (6 O)", "Bader_charge_e": -1.09}], "moving_O's_metals": "Zn at 1.89 Å (5 O), In at 2.30 Å (6 O), In at 2.58 Å (7 O)", "atoms_within_3.5_Å_of_the_moving_O_xyz": "O 0.00 0.00 0.00; O -1.56 1.00 -0.16; Zn -1.20 -1.35 0.56; O 1.77 -1.01 0.02; In 0.16 2.25 0.44; O 0.62 1.89 -1.60; In 1.90 0.19 -1.73; Zn 2.30 0.04 1.54; O -1.07 -1.00 2.51; Zn -1.54 1.64 -2.03; O -0.50 -3.08 -0.21; O 2.07 1.98 1.48; O 0.68 -1.09 -2.96; Zn -1.42 0.91 3.00", "imaginary_wavenumber_cm⁻¹": 277}, "end": {"it_is": "a peroxide ion", "bonds": ["O–O at 1.471 Å"], "its_anions": [{"atom": "O", "its_metals_(and_how_many_O_each_has)": "Zn at 1.93 Å (4 O), Zn at 1.95 Å (5 O)", "Bader_charge_e": -0.69}, {"atom": "O", "its_metals_(and_how_many_O_each_has)": "Zn at 1.92 Å (5 O), In at 2.17 Å (5 O), Zn at 2.45 Å (5 O)", "Bader_charge_e": -0.72}]}, "end_over_the_start_eV": {"r²SCAN": 0.49, "HSE06": 0.46, "DD-PBE0": 0.46, "HISS": 0.5, "HSE06, relaxed": 0.45}, "barrier_eV": {"r²SCAN": 1.09, "HSE06": 1.5, "DD-PBE0": 1.51, "HISS": 1.82, "HSE06, relaxed": 1.49}, "barrier's_range_across_methods": {"eV": 0.73, "percent_of_their_mean": 49}, "zero-point_change_eV": -0.04, "rates": {"100 °C": {"prefactor_THz": 30.0, "log10_of_the_rate_per_second": {"r²SCAN": -1.2, "HSE06": -6.7, "DD-PBE0": -6.9, "HISS": -11.1, "HSE06, relaxed": -6.7}, "range_in_decades": 9.9}, "250 °C": {"prefactor_THz": 26.0, "log10_of_the_rate_per_second": {"r²SCAN": 2.9, "HSE06": -1.0, "DD-PBE0": -1.1, "HISS": -4.1, "HSE06, relaxed": -1.0}, "range_in_decades": 7.0}, "400 °C": {"prefactor_THz": 24.0, "log10_of_the_rate_per_second": {"r²SCAN": 5.2, "HSE06": 2.2, "DD-PBE0": 2.1, "HISS": -0.3, "HSE06, relaxed": 2.2}, "range_in_decades": 5.5}}}], "barriers_of_the_other_hops_that_were_found,_in_r²SCAN_at_the_lower_cutoff_eV": [1.18, 1.45, 1.61, 1.61, 1.76, 1.78, 1.97], "notes": ["In r²SCAN, HSE06, DD-PBE0, HISS and relaxed HSE06, another charge's lowest form lies under the top of every hop that was found, so it may sooner change its charge in a film that has free electrons. Doing so in place may take more."]}], "note_on_the_runs": "A run of rough relaxations has up to four, with the time of all and the steps of the longest.", "run_times": ["rough r²SCAN relaxations of a search, in our DFT code, 27 runs (157 atoms): 230 to 3,237 s each on 4 vCPUs (AMD EPYC, AMD EPYC 9755, Intel Xeon).", "rough r²SCAN bands, with their saddles and descents, in our DFT code, 56 runs (157 atoms): 206 to 3,207 s each on 4 vCPUs (AMD EPYC, AMD EPYC 9755, Intel Xeon).", "r²SCAN saddle search and single point, in our DFT code, 3 runs (157 atoms): 315 to 507 s each on 8 vCPUs (AMD EPYC, AMD EPYC 9755, Intel Xeon).", "single points in HSE06, DD-PBE0, HISS, with the search for lower states, in our DFT code, 6 runs (157 atoms): 34 to 48 s each on one H100.", "HSE06 saddle search and single point, in our DFT code, 3 runs (157 atoms): 25 to 28 s each on one H100.", "r²SCAN relaxation and single point, in our DFT code, 3 runs (157 atoms): 248 to 486 s each on 8 vCPUs (AMD EPYC 9755, Intel Xeon).", "HSE06 relaxation and single point, in our DFT code, 3 runs (157 atoms): 20 to 27 s each on one H100.", "the whole cell's rough r²SCAN force constants, by finite differences, in our DFT code, 10 runs (157 atoms): 144 to 213 s each on one H100.", "single points in r²SCAN, HSE06, DD-PBE0, HISS, with the search for lower states, in our DFT code, 7 runs (157 atoms): 37 to 61 s each on one H100."]}